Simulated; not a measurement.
{"property": "how strain changes a point defect's energies", "host": "α-quartz", "formula": "SiO2", "defect": "As on a site of Si", "symbol": "As_Si", "method": "Plane-wave PAW DFT, in a supercell of 144 sites with one k-point away from Γ, Gaussian smearing of 0.01 eV and no symmetry, at 0 K and without vibrations, dispersion or spin–orbit coupling. Each charge starts from its own lowest site, structure and spin, which a search of many sites, rebonded shapes and random moves had found in r²SCAN and HSE06, without strain and with an older build. HSE06 relaxed the atoms to 0.005 eV/Å without strain, and to 0.01 at each strain of the series. DD-r²SCAN and r²SCAN each moved the atoms again, without strain. Each method has its own lattice and elastic constants, and its cutoff's middle is 510 eV in HSE06, 570 eV in DD-r²SCAN and 570 eV in r²SCAN. DD-r²SCAN is a dielectric-dependent global hybrid on r²SCAN, whose 41.7% of exact exchange is the inverse of r²SCAN's optical permittivity. G₀W₀ gives only the slope of the host's gap, on r²SCAN's orbitals and lattice and among 4×4×2 k-points, and warned that its gap or screening isn't converged. Each relaxed cell was searched for lower electronic states. A strained one starts from the unstrained structure and magnetic order, so another form may come lower under strain. Dipoles come from the stress less the perfect supercell's, averaged over the defect's own symmetry. Charged formation energies have Kumagai and Oba's correction, with r²SCAN's static permittivity and its slope in the strain. Their dipoles take the band edge's own slope, in place of the program's estimated offset.", "known_error": "Against measurements, and as a share of their mean size, HSE06 missed the volumes of 12 dopants in Si, Ge, GaAs and diamond by 20% on average, the pressure shifts of 16 levels in Si, Ge, GaAs and InP by 19%, and the traceless dipoles of 6 defects in Si and diamond by 26%, with every clear sign right. Most of those levels' shifts are largely the band's own. No other host was checked, and so no oxide or nitride.", "definitions": "Strain and stress are positive in tension. The conventional cell's a lies along x and its b in the plane of x and y, and tensors are listed as xx, yy, zz, yz, xz and xy. The elastic dipole is minus the formation energy's slope in the strain, with the atoms' chemical potentials fixed. The relaxation volume is that energy's slope in the pressure, where 1 Å³ is 6.24 meV/GPa. It's the crystal's change of volume at a fixed number of sites. An atom's listed neighbours are only its nearest, and may leave out bonds that are over about a tenth longer. A charged defect's values depend on where its electrons go, and have the Fermi level tied to the valence band's top unless they name the conduction band. Where a strain splits either edge, dipoles and slopes take its mean, while the series takes the highest valence state and the lowest conduction one. Under biaxial strain the crystal is a film on the named plane with a free face, and under uniaxial stress a bar along the named direction with free sides, both by linear elasticity. Slopes are for the printed orientation under each equivalent plane or direction. The series takes at each sign the one that lowers the energy most, as if the defect could turn. Each charge is oriented and turned by itself, so the difference of two charges' printed slopes needn't be a level's. The values hold only for the printed form and its copies under the host's symmetry. Any form on an unlike site or along an unlike bond wasn't strained, though it can lie close in energy and have slopes of the other sign.", "notes": ["In this host relaxation volumes, and the slopes that follow from them, can depend on the supercell's size. In r²SCAN a larger supercell changed 5 of 14 tested states' relaxation volumes in this host by 12 to 26%.", "A charged state's volume from the pressure series' energies is rough in this host. A level that involves a strongly relaxed state can depend on the cell. "], "host_crystal": {"space_group": "P3_221", "a_b_c_Å": {"HSE06": [4.982, 4.982, 5.467], "DD-r²SCAN": [4.904, 4.904, 5.392], "r²SCAN": [4.919, 4.919, 5.416]}, "volume_per_atom_Å3": {"HSE06": 13.06, "DD-r²SCAN": 12.48, "r²SCAN": 12.61}, "bulk_modulus_GPa": {"HSE06": 32, "DD-r²SCAN": 36, "r²SCAN": 38}, "elastic_constants_in_HSE06_GPa": {"C11": 87, "C12": -3, "C13": 7, "C14": 20, "C24": -20, "C33": 94, "C44": 55, "C56": 20, "C66": 45}, "band_gap_eV": {"HSE06": 7.7, "DD-r²SCAN": 10.63, "r²SCAN": 6.61}, "gap_under_pressure_meV_per_GPa": {"HSE06": 105.0, "DD-r²SCAN": 129.0, "r²SCAN": 93.1, "G₀W₀": 77.2}, "dipole_to_add_per_unit_charge_for_the_conduction_band_in_HSE06_eV": [3.5, 3.5, 3.0, 0.0, 0.0, 0.0]}, "states": [{"charge": 1, "net_spin_μB": 0, "structure_in_HSE06": {"point_group_within_0.1_Å": "2", "in_words": "One As has 4 O at 1.66 to 1.67 Å, and lies on a site of Si, which in the perfect crystal has 4 neighbours at a mean 1.61 Å.", "nearest_atoms_Å": ["As 0.00 0.00 0.00", "O -0.49 1.44 -0.67", "O 1.50 0.31 0.66", "O 0.07 -1.18 -1.18", "O -1.04 -0.53 1.19"]}, "Bader_charges_and_volumes_in_HSE06": "As +3.08 e and 7.1 Å³; the perfect host's O -1.68 e and 18.2 Å³; the perfect host's Si +3.35 e and 2.7 Å³", "elastic_dipole_eV": {"HSE06": [-2.4, -2.0, -1.2, 0.2, -0.4, 0.3], "DD-r²SCAN": [-2.5, -2.1, -1.0, 0.2, -0.3, 0.3], "r²SCAN": [-2.2, -1.8, -0.4, 0.2, -0.3, 0.4]}, "relaxation_volume_Å3": {"HSE06": -9.7, "DD-r²SCAN": -8.4, "r²SCAN": -6.5}, "relaxation_volume_with_the_Fermi_level_at_the_conduction_band_Å3": {"HSE06": 7.1, "DD-r²SCAN": 12.2, "r²SCAN": 8.4}, "slopes_of_the_formation_energy": {"meV_per_%_of_biaxial_strain": {"(0 0 1)": {"HSE06": 42, "DD-r²SCAN": 44, "r²SCAN": 38}}, "meV_per_%_of_strain_under_uniaxial_stress": {"[1 0 0], [0 1 0]": {"HSE06": 23, "DD-r²SCAN": 22, "r²SCAN": 19}, "[1 1 0]": {"HSE06": 15, "DD-r²SCAN": 13, "r²SCAN": 10}}}}, {"charge": -1, "net_spin_μB": 0, "structure_in_HSE06": {"point_group_within_0.1_Å": "1", "in_words": "One As has 4 O at 1.81 to 1.94 Å, and lies 0.37 Å from a site of Si, which in the perfect crystal has 4 neighbours at a mean 1.61 Å. One O lies between the sites, with 1 Si at 1.56 Å and 1 As at 1.93 Å. One O lies between the sites, with 1 Si at 1.56 Å and 1 As at 1.94 Å. A site of O, which in the perfect crystal has 2 neighbours at a mean 1.61 Å, is empty, with 1 As at 1.45 Å and 1 Si at 1.90 Å from its middle. A site of O, which in the perfect crystal has 2 neighbours at a mean 1.61 Å, is empty, with 1 As at 1.40 Å and 1 Si at 1.93 Å from its middle. The host's other largest moves are O by 0.69 Å, O by 0.62 Å, O by 0.42 Å and O by 0.39 Å.", "nearest_atoms_Å": ["O -1.70 0.70 -0.70", "As -0.14 -0.13 0.07", "O 1.33 -1.15 0.83", "Si 2.35 -0.94 2.00", "Si -2.06 1.65 -1.89", "O -0.26 -1.47 -1.15", "O -1.27 -0.89 1.26", "O 2.12 -2.11 3.10", "O -2.94 0.82 -2.97", "O -2.92 2.92 -1.32", "O 3.88 -0.99 1.45"]}, "Bader_charges_and_volumes_in_HSE06": "As +1.98 e and 16.9 Å³; O -1.55 e and 17.4 Å³; O -1.55 e and 17.2 Å³", "elastic_dipole_eV": {"HSE06": [5.6, 3.3, 4.0, -0.8, 0.2, -3.0], "DD-r²SCAN": [5.8, 4.5, 4.5, -1.2, 0.9, -2.1], "r²SCAN": [6.0, 4.7, 3.4, -1.1, 1.7, -1.3]}, "relaxation_volume_Å3": {"HSE06": 21.6, "DD-r²SCAN": 22.1, "r²SCAN": 20.3}, "relaxation_volume_with_the_Fermi_level_at_the_conduction_band_Å3": {"HSE06": 4.8, "DD-r²SCAN": 1.4, "r²SCAN": 5.4}, "slopes_of_the_formation_energy": {"meV_per_%_of_biaxial_strain": {"(0 0 1)": {"HSE06": -83, "DD-r²SCAN": -96, "r²SCAN": -99}}, "meV_per_%_of_strain_under_uniaxial_stress": {"[1 0 0]": {"HSE06": -55, "DD-r²SCAN": -54, "r²SCAN": -53}, "[1 1 0]": {"HSE06": -5, "DD-r²SCAN": -10, "r²SCAN": -17}, "[0 1 0]": {"HSE06": -60, "DD-r²SCAN": -58, "r²SCAN": -54}}}}], "levels": [{"transition": "(+1/-1)", "above_the_valence_band_eV": {"HSE06": 4.28, "DD-r²SCAN": 6.25, "r²SCAN": 3.44}, "growth_of_its_distance_from_the_valence_band_meV_per_GPa": {"HSE06": 98, "DD-r²SCAN": 95, "r²SCAN": 84}, "growth_of_its_distance_from_the_conduction_band_meV_per_GPa": {"HSE06": 7, "DD-r²SCAN": 34, "r²SCAN": 9}}], "agreement_of_the_methods": "Each of the defect's volumes and slopes has 3 methods. Of the 13 that aren't close to zero, they agree on every sign, and their range is a median 17% of the largest size. They agree on the order of the charges' volumes.", "series_in_HSE06": {"hydrostatic_pressure": {"volume_change_%": [-1.5, 0.0, 1.5], "pressure_GPa": [0.52, 0.0, -0.45], "band_gap_eV": [7.754, 7.702, 7.649], "charge_+1": {"change_in_formation_energy_meV": [-28, 0, 33], "the_same_at_the_conduction_band_meV": [24, 0, -21], "mean_distance_from_As_to_its_4_nearest_O_Å": [1.666, 1.666, 1.666]}, "charge_-1": {"change_in_formation_energy_meV": [68, 0, -64], "mean_distance_from_As_to_its_4_nearest_O_Å": [1.872, 1.874, 1.876]}, "(+1/-1)_above_the_valence_band_eV": [4.329, 4.282, 4.233]}, "biaxial_strain_on_(0 0 1)": {"strain_%": [-2.0, -1.0, 0.0, 1.0, 2.0], "stress_GPa": [-1.82, -0.88, 0.0, 0.78, 1.53], "volume_change_per_unit_strain": 1.85, "band_gap_eV": [7.834, 7.768, 7.702, 7.633, 7.55], "rise_of_the_valence_top_beyond_its_mean_slope_meV": [-1, -1, 0, 4, 21], "charge_+1": {"change_in_formation_energy_meV": [-82, -42, 0, 46, 106], "the_same_at_the_conduction_band_meV": [50, 24, 0, -24, -46], "mean_distance_from_As_to_its_4_nearest_O_Å": [1.665, 1.666, 1.666, 1.666, 1.666]}, "charge_-1": {"change_in_formation_energy_meV": [184, 88, 0, -80, -153], "mean_distance_from_As_to_its_4_nearest_O_Å": [1.868, 1.871, 1.874, 1.878, 1.882]}, "(+1/-1)_above_the_valence_band_eV": [4.415, 4.347, 4.282, 4.219, 4.152]}, "uniaxial_stress_along_[1 0 0]_unless_another_is_named": {"strain_%": [-1.0, 0.0, 1.0], "stress_GPa": [-0.8, 0.0, 0.8], "volume_change_per_unit_strain": 0.89, "band_gap_eV": [7.733, 7.702, 7.657], "rise_of_the_valence_top_beyond_its_mean_slope_meV": [0, 0, 13], "charge_+1": {"direction": ["[1 0 0]", null, "[1 1 0]"], "change_in_formation_energy_meV": [-23, 0, 27], "the_same_at_the_conduction_band_meV": [8, 0, -18], "mean_distance_from_As_to_its_4_nearest_O_Å": [1.666, 1.666, 1.666]}, "charge_-1": {"direction": ["[1 1 0]", null, "[0 1 0]"], "change_in_formation_energy_meV": [11, 0, -72], "mean_distance_from_As_to_its_4_nearest_O_Å": [1.872, 1.874, 1.876]}, "(+1/-1)_above_the_valence_band_eV": [4.299, 4.282, 4.232]}}, "run_times": ["HSE06 relaxation and search for lower states of the perfect supercell, in the DFT code (144 atoms): 24 s on one H200.", "HSE06 relaxation and search for lower states, in the DFT code, 2 runs (144 atoms): 23 to 26 s each on one H200.", "HSE06 relaxations and searches for lower states under strain of the perfect supercell, in the DFT code, 2 runs (144 atoms): 36 to 37 s each on one H100.", "HSE06 relaxations and searches for lower states under strain of the perfect supercell, in the DFT code, 3 runs (144 atoms): 38 to 68 s each on one H200.", "HSE06 relaxations and searches for lower states under strain, in the DFT code (144 atoms): 133 s on one H100.", "HSE06 relaxations and searches for lower states under strain, in the DFT code (144 atoms): 153 s on one H200.", "DD-r²SCAN relaxation and search for lower states of the perfect supercell, in the DFT code (144 atoms): 47 s on one H200.", "DD-r²SCAN relaxation and search for lower states, in the DFT code (144 atoms): 45 s on one H100.", "DD-r²SCAN relaxation and search for lower states, in the DFT code (144 atoms): 42 s on one H200.", "r²SCAN relaxation and search for lower states of the perfect supercell, in the DFT code (144 atoms): 97 s on 8 vCPUs (AMD EPYC).", "r²SCAN relaxation and search for lower states, in the DFT code, 2 runs (144 atoms): 104 to 160 s each on 8 vCPUs (AMD EPYC)."]}